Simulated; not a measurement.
{"material": "Pbam PbZrO₃(001) on C2/m Sb₂AsS₂(20-1)", "family": "junctions of semiconductors and insulators", "design": {"substrate": "Sb2AsS2", "film": "PbZrO3", "fit": 1}, "method": "One abrupt interface between two stoichiometric slabs in vacuum, at 0 K, with the film strained to the substrate. Indices are on the axes of each space group's standard setting. Each crystal was relaxed beforehand in r²SCAN+rVV10 in VASP. The learned potential PET-MAD ranked its faces and endings, and with D3 chose the arrangement, and but for magnetic metals and some other magnets set the film's thinning and inner displacements and each slab's far face, which DFT holds as they are. r²SCAN+rVV10 in our DFT code (PAW, 480 eV, dipole correction) relaxed up to 6 Å on each side of the interface, and the same atoms of each slab alone, for up to three pairs of endings. The values are those of the pair with the highest work of separation less the cost of its two cuts, which is the potential's less what the bare slabs gain in DFT. Band edges are those of the unstrained bulk crystals in HSE06, plus any spin–orbit shift from r²SCAN in VASP, lined up by the atoms' potentials in each slab's middle, and followed to the interface along any field there.", "check_against_measurements": {"summary": "The valence offsets were compared with published measurements on 103 pairs, whatever face was measured, and the conduction offsets on 40, many of them derived from measured gaps. They were 0.91 and 0.93 eV off (root mean square). Half of the valence offsets were within 0.38 eV, but 19 missed by over 1 eV, and the worst by 3.9 eV. Sorted afterwards, those with a face that is said to be made neutral by a partly filled plane, or with a warning of a field, did no better than predicting no change, and those with a gap of over 6 eV were about 1.2 eV off. The work and the dipole are unchecked. About a fifth of the library was added after this comparison: most of its magnets, ordered alloys and semimetals, every crystal of over 24 atoms, and those with Pr, Nd or a noble gas.", "properties": {"valence offset": {"bar": "missed, with a mean error in a change of 0.92 eV, against a bar of 0.35 and 1.76 for predicting no change", "least_change_taken_as_resolved": "0.95 eV"}, "conduction offset": {"bar": "missed, with a mean error in a change of 0.70 eV, against a bar of 0.35 and 1.42 for predicting no change", "least_change_taken_as_resolved": "0.95 eV"}}}, "known_limit": "Our DFT code often warns that a k-mesh, which is shifted off Γ, lacks the crystal's symmetry. For 107 bulk crystals with that warning, the HSE06 gaps were within 0.1 eV of VASP's. Its effect on the slabs is untested.", "warnings": ["Only those faces of PbZrO₃ that have small cells were tried, so it may have one of lower energy.", "Nothing tests how far the two crystals would react in time, or whether this interface could be grown. Other faces, endings or oxygen contents can give very different values."], "substrate": {"formula": "Sb2AsS2", "space_group": "C2/m", "lattice_lengths_A": [10.871, 3.943, 12.561], "face": "(20-1)", "cells_in_the_ending": 1, "outer_planes_before_relaxing": "Sb₂AsS, S at 0.5 Å, SbAsS₂ at 2.6 Å, Sb at 2.9 Å", "on_the_relaxed_bare_face": "each element's outermost atom lies at a depth of 0.0 Å for Sb, 0.2 Å for S and 0.2 Å for As", "hse06_gap_eV": 0.61, "r2scan_rvv10_gap_without_spin_orbit_coupling_eV": 0.35, "spin_orbit_coupling_included": true, "bare_ionisation_energy_eV": 4.52, "bare_electron_affinity_eV": 3.92}, "film": {"formula": "PbZrO3", "space_group": "Pbam", "lattice_lengths_A": [5.88, 11.804, 8.193], "face": "(001)", "cells_in_the_ending": 1, "outer_planes_before_relaxing": "O₄, Zr₄O₄ at 0.5 Å, Pb₄O₄ at 2.4 Å", "on_the_relaxed_bare_face": "each element's outermost atom lies at a depth of 0.0 Å for O, 0.6 Å for Zr and 2.0 Å for Pb", "note": "The lattice lengths are the unstrained crystal's, and the bare levels the strained film's.", "hse06_gap_eV": 3.53, "r2scan_rvv10_gap_without_spin_orbit_coupling_eV": 3.12, "spin_orbit_coupling_included": true, "bare_ionisation_energy_eV": 5.91, "bare_electron_affinity_eV": 2.37}, "fit": "2 cells of PbZrO₃(001) on 3 of Sb₂AsS₂(20-1), with [100] along [010], in 135.3 Å² and 390 atoms; the film is strained by +0.6% and −3.1% in the plane and +1.3% along its normal", "values": {"valence_offset_eV": -2.04, "conduction_offset_eV": 0.89, "work_of_separation_J_per_m2": 0.58, "shortest_distance_across_A": 2.07, "interface_dipole_eV": -0.66, "alignment": "straddling (type I), with the lower conduction edge in Sb₂AsS₂ and the higher valence edge in Sb₂AsS₂"}, "standard_errors": {}, "definitions": {"valence_offset_eV": "The film's valence edge less the substrate's.", "conduction_offset_eV": "The film's conduction edge less the substrate's.", "work_of_separation_J_per_m2": "The energy to part the interface into two relaxed slabs, with the film still strained.", "shortest_distance_across_A": "The shortest distance between an atom of the substrate and one of the film.", "interface_dipole_eV": "How far joining raises the film's levels against the substrate's, from where a common vacuum level puts them."}, "search": ["the learned potential PET-MAD, with D3's dispersion, relaxed 30 placings of 3 pairs of endings, and has a work of separation of 0.59 J/m² for this one", "Sb₂AsS₂ ends, before relaxing and in one cell of its face, in Sb₂AsS, S at 0.5 Å, SbAsS₂ at 2.6 Å, Sb at 2.9 Å", "PbZrO₃ ends, before relaxing and in one cell of its face, in O₄, Zr₄O₄ at 0.5 Å, Pb₄O₄ at 2.4 Å"], "other_endings": ["in the same DFT with PbZrO₃ ending in Zr₄O₄, O₄ at 0.5 Å, Pb₄O₄ at 2.3 Å, which ranks 0.03 J/m² behind: valence offset −2.04 eV, conduction offset +0.89 eV, dipole −0.66 eV and work of separation 0.56 J/m², with a bare ionisation energy of 5.90 eV for PbZrO₃ and O–Sb nearest across (its joined cell's furthest atom, of O, moved 0.53 Å)", "in the same DFT with PbZrO₃ ending in Pb₄O₄, Zr₄O₄ at 1.9 Å, O₄ at 2.3 Å, which ranks 0.23 J/m² behind: valence offset −1.06 eV, conduction offset +1.87 eV, dipole −0.32 eV and work of separation 0.37 J/m², with a bare ionisation energy of 5.26 eV for PbZrO₃ and O–Sb nearest across (its joined cell's furthest atom, of Pb, moved 0.31 Å)"], "bonding": "shortest distance across 2.07 Å (O–Sb, the film's atom first); contacts within 1.17 times their covalent radii and 0.7 Å of both atoms' shortest: O–Sb 0.7 per nm² at 2.07 Å, Zr–S 1.5 per nm² at 3.00–3.03 Å, Zr–As 1.5 per nm² at 3.07–3.21 Å, Zr–Sb 3.0 per nm² at 3.08–3.43 Å", "structure": {"cell_A": [[-11.83, 0.0, 0.0], [-5.915, -11.437, 0.0], [0.0, 0.0, 64.0]], "symbols": "Sb S As Sb S S Sb As S Sb Sb S As Sb S S Sb As S Sb Sb S As Sb S S Sb As S Sb Sb S As Sb S S Sb As S Sb Sb S As Sb S S Sb As S Sb Sb S As Sb S S Sb As S Sb Sb S As Sb S S Sb As S Sb Sb S As Sb S S Sb As S Sb Sb S As Sb S S Sb As S Sb Sb S As Sb S S Sb As S Sb Sb S As Sb S S Sb As S Sb Sb S As Sb S S Sb As S Sb Sb S As Sb S S Sb As S Sb Sb S As Sb S S Sb As S Sb Sb S As Sb S S Sb As S Sb Pb Pb Pb Pb O O O O O O O O Zr Zr Zr Zr O O O O Pb Pb Pb Pb O O O O O O O O Zr Zr Zr Zr O O O O Pb Pb Pb Pb O O O O O O O O Zr Zr Zr Zr O O O O Pb Pb Pb Pb O O O O O O O O Zr Zr Zr Zr O O O O Pb Pb Pb Pb O O O O O O O O Zr Zr Zr Zr O O O O Pb Pb Pb Pb O O O O O O O O Zr Zr Zr Zr O O O O Pb Pb Pb Pb O O O O O O O O Zr Zr Zr Zr O O O O Pb Pb Pb Pb O O O O O O O O Zr Zr Zr Zr O O O O Pb Pb Pb Pb O O O O O O O O Zr Zr Zr Zr O O O O Pb Pb Pb Pb O O O O O O O O Zr Zr Zr Zr O O O O Pb Pb Pb Pb O O O O O O O O Zr Zr Zr Zr O O O O Pb Pb Pb Pb O O O O O O O O Zr Zr Zr Zr O O O O", "substrate_atoms": 150, "positions_from_the_learned_potential_A": [[-11.84, -8.2, 6.83], [-13.8, -11.09, 7.01], [-13.81, -6.39, 7.03], [-1.97, -1.64, 7.03], [-11.83, -3.49, 7.27], [-11.83, -8.93, 9.18], [-13.8, -10.78, 9.42], [-13.81, -6.03, 9.42], [-1.97, -1.34, 9.45], [-11.84, -4.21, 9.65], [-13.8, -8.1, 12.2], [-11.83, -11.0, 12.44], [-11.83, -6.28, 12.45], [-11.83, -1.57, 12.46], [-1.97, -3.41, 12.72], [-13.8, -8.81, 14.6], [-11.83, -10.66, 14.86], [-11.83, -5.95, 14.87], [-11.83, -1.23, 14.88], [-13.8, -4.12, 15.12], [-11.83, -7.99, 17.64], [-13.8, -10.88, 17.88], [-13.8, -6.17, 17.89], [-1.97, -1.45, 17.9], [-11.83, -3.3, 18.16], [-11.83, -8.7, 20.04], [-13.8, -10.55, 20.3], [-13.8, -5.83, 20.3], [-1.97, -1.12, 20.32], [-11.83, -4.01, 20.56], [-13.8, -7.88, 23.07], [-11.83, -10.77, 23.31], [-11.83, -6.05, 23.32], [-11.83, -1.34, 23.33], [-1.97, -3.19, 23.59], [-13.8, -8.59, 25.47], [-11.83, -10.43, 25.73], [-11.83, -5.72, 25.74], [-11.83, -1.0, 25.75], [-13.8, -3.9, 25.99], [-11.85, -7.65, 28.51], [-13.88, -10.48, 28.73], [-13.81, -5.83, 28.74], [-1.98, -0.96, 28.76], [-11.88, -2.86, 28.88], [-11.84, -8.31, 30.94], [-13.82, -10.29, 31.14], [-13.8, -5.4, 31.12], [-1.96, -0.72, 31.2], [-11.86, -3.53, 31.26], [-7.89, -8.2, 6.83], [-9.86, -11.09, 7.01], [-9.86, -6.39, 7.03], [-9.86, -1.64, 7.03], [-7.89, -3.49, 7.27], [-7.89, -8.93, 9.18], [-9.86, -10.78, 9.42], [-9.86, -6.03, 9.42], [-9.86, -1.34, 9.45], [-7.89, -4.21, 9.65], [-9.86, -8.1, 12.2], [-7.89, -11.0, 12.44], [-7.89, -6.28, 12.45], [-7.89, -1.57, 12.46], [-9.86, -3.41, 12.72], [-9.86, -8.81, 14.6], [-7.89, -10.66, 14.86], [-7.89, -5.95, 14.87], [-7.89, -1.23, 14.88], [-9.86, -4.12, 15.12], [-7.89, -7.99, 17.64], [-9.86, -10.88, 17.88], [-9.86, -6.17, 17.89], [-9.86, -1.45, 17.9], [-7.89, -3.3, 18.16], [-7.89, -8.7, 20.04], [-9.86, -10.55, 20.3], [-9.86, -5.83, 20.3], [-9.86, -1.12, 20.32], [-7.89, -4.01, 20.56], [-9.86, -7.88, 23.07], [-7.89, -10.77, 23.31], [-7.89, -6.05, 23.32], [-7.89, -1.34, 23.33], [-9.86, -3.19, 23.59], [-9.86, -8.59, 25.47], [-7.89, -10.43, 25.73], [-7.89, -5.72, 25.74], [-7.89, -1.0, 25.75], [-9.86, -3.9, 25.99], [-7.83, -7.58, 28.62], [-9.82, -10.41, 28.73], [-9.88, -5.85, 28.78], [-10.03, -0.88, 28.74], [-7.81, -2.96, 28.92], [-7.94, -8.29, 31.18], [-9.93, -10.08, 31.12], [-9.89, -5.37, 31.15], [-9.88, -0.73, 31.28], [-7.86, -3.67, 31.24], [-15.78, -8.2, 6.83], [-5.92, -11.09, 7.01], [-5.92, -6.39, 7.03], [-5.91, -1.64, 7.03], [-3.94, -3.49, 7.27], [-15.77, -8.93, 9.18], [-5.92, -10.78, 9.42], [-5.92, -6.03, 9.42], [-5.91, -1.34, 9.45], [-3.95, -4.21, 9.65], [-5.92, -8.1, 12.2], [-15.77, -11.0, 12.44], [-3.94, -6.28, 12.45], [-3.94, -1.57, 12.46], [-5.92, -3.41, 12.72], [-5.92, -8.81, 14.6], [-15.77, -10.66, 14.86], [-3.94, -5.95, 14.87], [-3.94, -1.23, 14.88], [-5.92, -4.12, 15.12], [-15.77, -7.99, 17.64], [-5.92, -10.88, 17.88], [-5.92, -6.17, 17.89], [-5.92, -1.45, 17.9], [-3.94, -3.3, 18.16], [-15.77, -8.7, 20.04], [-5.92, -10.55, 20.3], [-5.92, -5.83, 20.3], [-5.92, -1.12, 20.32], [-3.94, -4.01, 20.56], [-5.92, -7.88, 23.07], [-15.77, -10.77, 23.31], [-3.94, -6.05, 23.32], [-3.94, -1.34, 23.33], [-5.92, -3.19, 23.59], [-5.92, -8.59, 25.47], [-15.77, -10.43, 25.73], [-3.94, -5.72, 25.74], [-3.94, -1.0, 25.75], [-5.92, -3.9, 25.99], [-15.74, -7.72, 28.64], [-5.91, -10.53, 28.49], [-5.81, -5.84, 28.84], [-5.91, -1.22, 28.75], [-3.97, -2.92, 28.87], [-15.72, -8.3, 31.07], [-5.96, -10.13, 31.26], [-5.82, -5.41, 31.22], [-5.94, -0.8, 31.18], [-3.88, -3.49, 31.32], [-5.19, -8.53, 57.17], [-1.15, -0.28, 56.8], [-14.07, -5.85, 57.17], [-4.11, -2.67, 56.8], [-4.73, -0.5, 56.82], [-13.19, -7.84, 56.65], [-1.77, -2.44, 56.82], [-4.32, -6.53, 56.65], [-5.66, -9.71, 55.23], [-2.7, -4.68, 55.23], [-5.68, -4.1, 54.98], [-14.56, -10.28, 54.98], [-13.3, -2.99, 54.84], [-4.53, -5.79, 54.7], [-13.4, -8.59, 54.7], [-10.34, -11.39, 54.84], [-12.31, -1.11, 54.71], [-5.97, -7.1, 54.18], [-14.84, -7.28, 54.18], [-3.43, -1.83, 54.72], [-4.72, -8.58, 52.69], [-1.35, -0.12, 52.69], [-13.6, -5.8, 52.68], [-4.31, -2.82, 52.69], [-10.69, -11.26, 52.76], [-13.07, -9.07, 52.67], [-1.81, -3.12, 52.76], [-4.19, -5.31, 52.67], [-5.79, -7.33, 50.88], [-12.08, -1.33, 50.88], [-3.21, -1.61, 50.88], [-14.66, -7.05, 50.88], [-4.53, -5.75, 50.62], [-1.51, -2.91, 50.62], [-4.47, -0.03, 50.62], [-13.41, -8.63, 50.62], [-5.98, -4.33, 50.45], [-14.85, -10.05, 50.45], [-5.98, -10.05, 50.23], [-3.02, -4.33, 50.23], [-4.77, -8.64, 48.55], [-1.27, -0.02, 48.55], [-13.64, -5.74, 48.55], [-4.23, -2.92, 48.55], [-4.64, -0.41, 48.55], [-13.24, -8.26, 48.55], [-1.68, -2.54, 48.55], [-4.37, -6.12, 48.55], [-5.98, -10.05, 46.87], [-3.02, -4.33, 46.87], [-5.98, -4.33, 46.66], [-14.85, -10.05, 46.66], [-1.51, -2.91, 46.48], [-4.53, -5.75, 46.48], [-13.41, -8.63, 46.48], [-4.47, -0.03, 46.48], [-12.08, -1.33, 46.22], [-5.79, -7.33, 46.22], [-14.66, -7.05, 46.22], [-3.21, -1.61, 46.22], [-4.73, -8.58, 44.4], [-1.32, -0.08, 44.4], [-13.6, -5.8, 44.4], [-4.27, -2.86, 44.4], [-10.71, -11.12, 44.4], [-13.08, -8.97, 44.4], [-1.84, -3.26, 44.4], [-4.21, -5.41, 44.4], [-5.79, -7.33, 42.58], [-12.08, -1.33, 42.59], [-3.21, -1.61, 42.58], [-14.66, -7.05, 42.58], [-4.53, -5.75, 42.32], [-1.51, -2.91, 42.32], [-4.47, -0.03, 42.32], [-13.41, -8.63, 42.32], [-5.98, -4.33, 42.15], [-14.85, -10.05, 42.15], [-5.98, -10.05, 41.93], [-3.02, -4.33, 41.93], [-4.77, -8.64, 40.25], [-1.27, -0.02, 40.25], [-13.64, -5.74, 40.25], [-4.23, -2.92, 40.25], [-4.64, -0.41, 40.25], [-13.24, -8.26, 40.25], [-1.68, -2.54, 40.25], [-4.37, -6.12, 40.25], [-5.98, -10.05, 38.57], [-3.02, -4.33, 38.57], [-5.99, -4.34, 38.38], [-14.85, -10.05, 38.36], [-1.53, -2.91, 38.19], [-4.52, -5.75, 38.19], [-13.4, -8.62, 38.2], [-4.46, -0.04, 38.2], [-12.05, -1.36, 37.89], [-5.8, -7.32, 37.91], [-14.67, -7.06, 37.91], [-3.17, -1.57, 37.9], [-4.62, -8.48, 36.06], [-1.45, -0.15, 36.07], [-13.53, -5.87, 36.0], [-4.43, -2.84, 35.92], [-10.65, -11.11, 36.12], [-13.15, -8.94, 36.1], [-1.72, -3.23, 36.09], [-4.27, -5.5, 36.08], [-5.85, -7.3, 34.31], [-12.04, -1.37, 34.34], [-3.17, -1.54, 34.35], [-14.71, -7.12, 34.32], [-4.5, -5.75, 34.09], [-1.55, -2.92, 34.14], [-10.44, -11.4, 34.15], [-13.35, -8.68, 34.13], [-5.94, -4.28, 34.11], [-14.9, -10.02, 33.98], [-5.97, -10.06, 33.35], [-3.05, -4.31, 33.73], [-11.11, -8.53, 57.17], [-7.06, -0.28, 56.8], [-8.15, -5.85, 57.17], [-10.02, -2.67, 56.8], [-10.64, -0.5, 56.82], [-7.28, -7.84, 56.65], [-7.68, -2.44, 56.82], [-10.23, -6.53, 56.65], [-11.58, -9.71, 55.23], [-8.61, -4.68, 55.23], [-11.6, -4.1, 54.98], [-8.64, -10.28, 54.98], [-7.38, -2.99, 54.84], [-10.44, -5.79, 54.7], [-7.49, -8.59, 54.7], [-16.26, -11.39, 54.84], [-6.39, -1.11, 54.71], [-11.88, -7.1, 54.18], [-8.93, -7.28, 54.18], [-9.35, -1.83, 54.72], [-10.64, -8.58, 52.69], [-7.26, -0.12, 52.69], [-7.68, -5.8, 52.68], [-10.22, -2.82, 52.69], [-16.6, -11.26, 52.76], [-7.15, -9.07, 52.67], [-7.73, -3.12, 52.76], [-10.11, -5.31, 52.67], [-11.71, -7.33, 50.88], [-6.17, -1.33, 50.88], [-9.12, -1.61, 50.88], [-8.75, -7.05, 50.88], [-10.45, -5.75, 50.62], [-7.43, -2.91, 50.62], [-10.38, -0.03, 50.62], [-7.49, -8.63, 50.62], [-11.89, -4.33, 50.45], [-8.94, -10.05, 50.45], [-11.89, -10.05, 50.23], [-8.94, -4.33, 50.23], [-10.68, -8.64, 48.55], [-7.19, -0.02, 48.55], [-7.73, -5.74, 48.55], [-10.15, -2.92, 48.55], [-10.55, -0.41, 48.55], [-7.32, -8.26, 48.55], [-7.59, -2.54, 48.55], [-10.28, -6.12, 48.55], [-11.9, -10.05, 46.87], [-8.94, -4.33, 46.87], [-11.9, -4.33, 46.66], [-8.94, -10.05, 46.66], [-7.43, -2.91, 46.48], [-10.45, -5.75, 46.48], [-7.49, -8.63, 46.48], [-10.38, -0.03, 46.48], [-6.17, -1.33, 46.22], [-11.71, -7.33, 46.22], [-8.75, -7.05, 46.22], [-9.12, -1.61, 46.22], [-10.64, -8.58, 44.4], [-7.23, -0.08, 44.4], [-7.69, -5.8, 44.4], [-10.19, -2.86, 44.4], [-16.62, -11.12, 44.4], [-7.17, -8.97, 44.4], [-7.75, -3.26, 44.4], [-10.12, -5.41, 44.4], [-11.71, -7.33, 42.58], [-6.17, -1.33, 42.59], [-9.12, -1.61, 42.58], [-8.75, -7.05, 42.58], [-10.45, -5.75, 42.32], [-7.43, -2.91, 42.32], [-10.38, -0.03, 42.32], [-7.49, -8.63, 42.32], [-11.89, -4.33, 42.15], [-8.94, -10.05, 42.15], [-11.89, -10.05, 41.93], [-8.94, -4.33, 41.93], [-10.68, -8.64, 40.25], [-7.19, -0.02, 40.25], [-7.73, -5.74, 40.25], [-10.15, -2.92, 40.25], [-10.55, -0.41, 40.25], [-7.32, -8.26, 40.25], [-7.59, -2.54, 40.25], [-10.28, -6.12, 40.25], [-11.9, -10.05, 38.57], [-8.94, -4.33, 38.57], [-11.88, -4.32, 38.38], [-8.93, -10.04, 38.36], [-7.42, -2.91, 38.22], [-10.45, -5.75, 38.2], [-7.47, -8.62, 38.18], [-10.4, -0.03, 38.19], [-6.15, -1.35, 37.9], [-11.72, -7.31, 37.91], [-8.77, -7.07, 37.88], [-9.12, -1.59, 37.9], [-10.55, -8.49, 36.06], [-7.29, -0.12, 36.11], [-7.63, -5.82, 36.02], [-10.28, -2.83, 36.12], [-16.61, -11.09, 36.09], [-7.15, -9.0, 36.07], [-7.74, -3.26, 36.16], [-10.19, -5.43, 36.12], [-11.77, -7.25, 34.37], [-6.07, -1.44, 34.49], [-9.04, -1.51, 34.4], [-8.85, -7.19, 34.39], [-10.42, -5.71, 34.12], [-7.47, -2.94, 34.2], [-10.39, -0.03, 34.15], [-7.48, -8.64, 34.11], [-11.91, -4.35, 33.96], [-8.88, -10.09, 34.04], [-11.91, -10.07, 33.71], [-8.88, -4.39, 33.84]], "relaxed_positions_A": [[-11.84, -8.2, 6.83], [-13.8, -11.09, 7.01], [-13.81, -6.39, 7.03], [-1.97, -1.64, 7.03], [-11.83, -3.49, 7.27], [-11.83, -8.93, 9.18], [-13.8, -10.78, 9.42], [-13.81, -6.03, 9.42], [-1.97, -1.34, 9.45], [-11.84, -4.21, 9.65], [-13.8, -8.1, 12.2], [-11.83, -11.0, 12.44], [-11.83, -6.28, 12.45], [-11.83, -1.57, 12.46], [-1.97, -3.41, 12.72], [-13.8, -8.81, 14.6], [-11.83, -10.66, 14.86], [-11.83, -5.95, 14.87], [-11.83, -1.23, 14.88], [-13.8, -4.12, 15.12], [-11.83, -7.99, 17.64], [-13.8, -10.88, 17.88], [-13.8, -6.17, 17.89], [-1.97, -1.45, 17.9], [-11.83, -3.3, 18.16], [-11.83, -8.7, 20.04], [-13.8, -10.55, 20.3], [-13.8, -5.83, 20.3], [-1.97, -1.12, 20.32], [-11.83, -4.01, 20.56], [-13.8, -7.88, 23.07], [-11.83, -10.77, 23.31], [-11.83, -6.05, 23.32], [-11.83, -1.34, 23.33], [-1.97, -3.19, 23.59], [-13.8, -8.59, 25.47], [-11.83, -10.43, 25.73], [-11.83, -5.72, 25.74], [-11.83, -1.0, 25.75], [-13.8, -3.9, 25.99], [-11.85, -7.64, 28.5], [-13.85, -10.48, 28.74], [-13.81, -5.82, 28.73], [-2.0, -0.96, 28.77], [-11.87, -2.87, 28.9], [-11.83, -8.28, 30.94], [-13.82, -10.28, 31.15], [-13.79, -5.42, 31.13], [-1.96, -0.72, 31.21], [-11.85, -3.55, 31.26], [-7.89, -8.2, 6.83], [-9.86, -11.09, 7.01], [-9.86, -6.39, 7.03], [-9.86, -1.64, 7.03], [-7.89, -3.49, 7.27], [-7.89, -8.93, 9.18], [-9.86, -10.78, 9.42], [-9.86, -6.03, 9.42], [-9.86, -1.34, 9.45], [-7.89, -4.21, 9.65], [-9.86, -8.1, 12.2], [-7.89, -11.0, 12.44], [-7.89, -6.28, 12.45], [-7.89, -1.57, 12.46], [-9.86, -3.41, 12.72], [-9.86, -8.81, 14.6], [-7.89, -10.66, 14.86], [-7.89, -5.95, 14.87], [-7.89, -1.23, 14.88], [-9.86, -4.12, 15.12], [-7.89, -7.99, 17.64], [-9.86, -10.88, 17.88], [-9.86, -6.17, 17.89], [-9.86, -1.45, 17.9], [-7.89, -3.3, 18.16], [-7.89, -8.7, 20.04], [-9.86, -10.55, 20.3], [-9.86, -5.83, 20.3], [-9.86, -1.12, 20.32], [-7.89, -4.01, 20.56], [-9.86, -7.88, 23.07], [-7.89, -10.77, 23.31], [-7.89, -6.05, 23.32], [-7.89, -1.34, 23.33], [-9.86, -3.19, 23.59], [-9.86, -8.59, 25.47], [-7.89, -10.43, 25.73], [-7.89, -5.72, 25.74], [-7.89, -1.0, 25.75], [-9.86, -3.9, 25.99], [-7.83, -7.6, 28.63], [-9.84, -10.41, 28.74], [-9.87, -5.83, 28.76], [-10.04, -0.88, 28.74], [-7.81, -2.98, 28.93], [-7.97, -8.26, 31.16], [-9.95, -10.05, 31.13], [-9.88, -5.38, 31.14], [-9.88, -0.72, 31.29], [-7.85, -3.68, 31.24], [-15.78, -8.2, 6.83], [-5.92, -11.09, 7.01], [-5.92, -6.39, 7.03], [-5.91, -1.64, 7.03], [-3.94, -3.49, 7.27], [-15.77, -8.93, 9.18], [-5.92, -10.78, 9.42], [-5.92, -6.03, 9.42], [-5.91, -1.34, 9.45], [-3.95, -4.21, 9.65], [-5.92, -8.1, 12.2], [-15.77, -11.0, 12.44], [-3.94, -6.28, 12.45], [-3.94, -1.57, 12.46], [-5.92, -3.41, 12.72], [-5.92, -8.81, 14.6], [-15.77, -10.66, 14.86], [-3.94, -5.95, 14.87], [-3.94, -1.23, 14.88], [-5.92, -4.12, 15.12], [-15.77, -7.99, 17.64], [-5.92, -10.88, 17.88], [-5.92, -6.17, 17.89], [-5.92, -1.45, 17.9], [-3.94, -3.3, 18.16], [-15.77, -8.7, 20.04], [-5.92, -10.55, 20.3], [-5.92, -5.83, 20.3], [-5.92, -1.12, 20.32], [-3.94, -4.01, 20.56], [-5.92, -7.88, 23.07], [-15.77, -10.77, 23.31], [-3.94, -6.05, 23.32], [-3.94, -1.34, 23.33], [-5.92, -3.19, 23.59], [-5.92, -8.59, 25.47], [-15.77, -10.43, 25.73], [-3.94, -5.72, 25.74], [-3.94, -1.0, 25.75], [-5.92, -3.9, 25.99], [-15.73, -7.71, 28.64], [-5.91, -10.55, 28.48], [-5.82, -5.84, 28.84], [-5.92, -1.19, 28.76], [-3.98, -2.93, 28.89], [-15.71, -8.29, 31.06], [-5.97, -10.15, 31.26], [-5.84, -5.44, 31.23], [-5.96, -0.8, 31.18], [-3.88, -3.52, 31.33], [-5.2, -8.53, 57.18], [-1.15, -0.29, 56.82], [-14.07, -5.86, 57.18], [-4.11, -2.67, 56.82], [-4.73, -0.51, 56.83], [-13.2, -7.85, 56.66], [-1.77, -2.45, 56.83], [-4.32, -6.54, 56.66], [-5.66, -9.71, 55.24], [-2.7, -4.68, 55.24], [-5.68, -4.11, 54.99], [-14.56, -10.28, 54.99], [-13.3, -3.0, 54.85], [-4.53, -5.79, 54.72], [-13.4, -8.6, 54.71], [-10.34, -11.39, 54.85], [-12.31, -1.12, 54.73], [-5.97, -7.11, 54.19], [-14.84, -7.28, 54.19], [-3.44, -1.84, 54.73], [-4.72, -8.58, 52.7], [-1.35, -0.13, 52.71], [-13.6, -5.8, 52.7], [-4.31, -2.82, 52.71], [-10.69, -11.27, 52.77], [-13.07, -9.08, 52.69], [-1.82, -3.12, 52.77], [-4.2, -5.31, 52.69], [-5.79, -7.34, 50.9], [-12.08, -1.34, 50.9], [-3.21, -1.62, 50.9], [-14.67, -7.05, 50.9], [-4.54, -5.76, 50.64], [-1.51, -2.91, 50.64], [-4.47, -0.04, 50.64], [-13.41, -8.63, 50.64], [-5.98, -4.34, 50.46], [-14.85, -10.05, 50.46], [-5.98, -10.05, 50.25], [-3.02, -4.34, 50.25], [-4.77, -8.64, 48.57], [-1.28, -0.03, 48.57], [-13.64, -5.75, 48.57], [-4.24, -2.92, 48.57], [-4.64, -0.41, 48.57], [-13.24, -8.26, 48.57], [-1.68, -2.54, 48.57], [-4.37, -6.13, 48.57], [-5.98, -10.05, 46.89], [-3.02, -4.34, 46.89], [-5.98, -4.34, 46.67], [-14.85, -10.05, 46.67], [-1.51, -2.91, 46.5], [-4.54, -5.76, 46.5], [-13.41, -8.63, 46.5], [-4.47, -0.04, 46.5], [-12.08, -1.33, 46.24], [-5.79, -7.34, 46.24], [-14.67, -7.05, 46.24], [-3.21, -1.62, 46.24], [-4.73, -8.58, 44.42], [-1.32, -0.09, 44.42], [-13.6, -5.8, 44.42], [-4.28, -2.87, 44.42], [-10.71, -11.13, 44.42], [-13.08, -8.98, 44.42], [-1.84, -3.26, 44.42], [-4.21, -5.41, 44.42], [-5.79, -7.34, 42.6], [-12.08, -1.34, 42.6], [-3.21, -1.62, 42.6], [-14.67, -7.05, 42.6], [-4.54, -5.76, 42.34], [-1.51, -2.91, 42.34], [-4.47, -0.04, 42.34], [-13.41, -8.63, 42.34], [-5.98, -4.34, 42.16], [-14.85, -10.05, 42.16], [-5.98, -10.05, 41.95], [-3.02, -4.34, 41.95], [-4.77, -8.64, 40.27], [-1.28, -0.03, 40.27], [-13.64, -5.75, 40.27], [-4.24, -2.92, 40.27], [-4.64, -0.41, 40.27], [-13.24, -8.26, 40.27], [-1.68, -2.54, 40.27], [-4.37, -6.13, 40.27], [-5.98, -10.05, 38.59], [-3.02, -4.34, 38.59], [-5.99, -4.34, 38.39], [-14.86, -10.06, 38.37], [-1.53, -2.91, 38.2], [-4.52, -5.75, 38.2], [-13.4, -8.63, 38.21], [-4.46, -0.04, 38.21], [-12.06, -1.36, 37.9], [-5.8, -7.33, 37.93], [-14.68, -7.07, 37.92], [-3.17, -1.58, 37.91], [-4.6, -8.5, 36.09], [-1.48, -0.15, 36.08], [-13.49, -5.88, 36.01], [-4.44, -2.85, 35.94], [-10.65, -11.1, 36.13], [-13.15, -8.97, 36.12], [-1.72, -3.25, 36.11], [-4.28, -5.49, 36.1], [-5.85, -7.3, 34.35], [-12.04, -1.38, 34.37], [-3.16, -1.54, 34.39], [-14.71, -7.13, 34.36], [-4.49, -5.76, 34.13], [-1.56, -2.93, 34.16], [-10.45, -11.41, 34.16], [-13.35, -8.69, 34.15], [-5.94, -4.3, 34.13], [-14.9, -10.03, 34.0], [-5.98, -10.08, 33.33], [-3.06, -4.31, 33.73], [-11.11, -8.53, 57.18], [-7.07, -0.29, 56.82], [-8.15, -5.86, 57.18], [-10.03, -2.67, 56.82], [-10.65, -0.51, 56.83], [-7.28, -7.85, 56.66], [-7.68, -2.45, 56.83], [-10.24, -6.54, 56.66], [-11.58, -9.71, 55.24], [-8.62, -4.68, 55.24], [-11.6, -4.11, 54.99], [-8.64, -10.28, 54.99], [-7.38, -3.0, 54.85], [-10.44, -5.79, 54.72], [-7.49, -8.6, 54.71], [-16.26, -11.39, 54.85], [-6.39, -1.12, 54.73], [-11.88, -7.11, 54.19], [-8.93, -7.28, 54.19], [-9.35, -1.84, 54.73], [-10.64, -8.58, 52.7], [-7.27, -0.13, 52.71], [-7.69, -5.8, 52.7], [-10.23, -2.82, 52.71], [-16.6, -11.27, 52.77], [-7.16, -9.08, 52.69], [-7.73, -3.12, 52.77], [-10.11, -5.31, 52.69], [-11.71, -7.34, 50.9], [-6.17, -1.34, 50.9], [-9.13, -1.62, 50.9], [-8.75, -7.05, 50.9], [-10.45, -5.76, 50.64], [-7.43, -2.91, 50.64], [-10.39, -0.04, 50.64], [-7.49, -8.63, 50.64], [-11.9, -4.34, 50.46], [-8.94, -10.05, 50.46], [-11.9, -10.05, 50.25], [-8.94, -4.34, 50.25], [-10.69, -8.64, 48.57], [-7.19, -0.03, 48.57], [-7.73, -5.75, 48.57], [-10.15, -2.92, 48.57], [-10.55, -0.41, 48.57], [-7.33, -8.26, 48.57], [-7.6, -2.54, 48.57], [-10.28, -6.13, 48.57], [-11.9, -10.05, 46.89], [-8.94, -4.34, 46.89], [-11.9, -4.34, 46.67], [-8.94, -10.05, 46.67], [-7.43, -2.91, 46.5], [-10.45, -5.76, 46.5], [-7.49, -8.63, 46.5], [-10.39, -0.04, 46.5], [-6.17, -1.33, 46.24], [-11.71, -7.34, 46.24], [-8.75, -7.05, 46.24], [-9.13, -1.62, 46.24], [-10.65, -8.58, 44.42], [-7.23, -0.09, 44.42], [-7.69, -5.8, 44.42], [-10.19, -2.87, 44.42], [-16.63, -11.13, 44.42], [-7.17, -8.98, 44.42], [-7.75, -3.26, 44.42], [-10.13, -5.41, 44.42], [-11.71, -7.34, 42.6], [-6.17, -1.34, 42.6], [-9.13, -1.62, 42.6], [-8.75, -7.05, 42.6], [-10.45, -5.76, 42.34], [-7.43, -2.91, 42.34], [-10.39, -0.04, 42.34], [-7.49, -8.63, 42.34], [-11.9, -4.34, 42.16], [-8.94, -10.05, 42.16], [-11.9, -10.05, 41.95], [-8.94, -4.34, 41.95], [-10.69, -8.64, 40.27], [-7.19, -0.03, 40.27], [-7.73, -5.75, 40.27], [-10.15, -2.92, 40.27], [-10.55, -0.41, 40.27], [-7.33, -8.26, 40.27], [-7.6, -2.54, 40.27], [-10.28, -6.13, 40.27], [-11.9, -10.05, 38.59], [-8.94, -4.34, 38.59], [-11.88, -4.32, 38.39], [-8.93, -10.05, 38.37], [-7.42, -2.92, 38.23], [-10.45, -5.76, 38.21], [-7.48, -8.62, 38.19], [-10.4, -0.04, 38.2], [-6.15, -1.35, 37.91], [-11.73, -7.32, 37.92], [-8.77, -7.08, 37.9], [-9.11, -1.59, 37.91], [-10.53, -8.51, 36.08], [-7.32, -0.13, 36.12], [-7.61, -5.82, 36.02], [-10.29, -2.85, 36.11], [-16.62, -11.08, 36.1], [-7.16, -9.01, 36.08], [-7.73, -3.26, 36.17], [-10.2, -5.44, 36.13], [-11.78, -7.25, 34.41], [-6.07, -1.44, 34.5], [-9.04, -1.51, 34.42], [-8.84, -7.2, 34.39], [-10.42, -5.72, 34.14], [-7.47, -2.94, 34.21], [-10.4, -0.04, 34.16], [-7.47, -8.65, 34.13], [-11.91, -4.36, 33.97], [-8.87, -10.11, 34.05], [-11.9, -10.07, 33.7], [-8.89, -4.38, 33.88]], "largest_force_eV_per_A": 0.028}, "run_times": ["structure search with the learned potential PET-MAD and D3 (390 atoms): 1,609 s on 16 vCPUs (AMD EPYC).", "r²SCAN+rVV10 potentials and edges of a bulk crystal in our DFT code, 2 runs (10 to 40 atoms): 7 to 16 s each on 16 vCPUs (AMD EPYC, Intel Xeon).", "HSE06 band edges of a bulk crystal in our DFT code (10 atoms): 13 s on 16 vCPUs (AMD EPYC).", "HSE06 band edges of a bulk crystal in our DFT code (40 atoms): 50 s on 60 vCPUs (AMD EPYC).", "r²SCAN+rVV10 relaxation of a slab in our DFT code, 3 runs (390 atoms): 579 to 1,444 s each on 60 vCPUs (AMD EPYC).", "r²SCAN+rVV10 single point of a slab in our DFT code, 3 runs (390 atoms): 293 to 649 s each on 60 vCPUs (AMD EPYC, Intel Xeon).", "r²SCAN+rVV10 relaxation of a slab in our DFT code, 4 runs (150 to 240 atoms): 237 to 387 s each on 16 vCPUs (AMD EPYC, Intel Xeon).", "r²SCAN+rVV10 single point of a slab in our DFT code, 4 runs (150 to 240 atoms): 106 to 215 s each on 16 vCPUs (AMD EPYC, Intel Xeon)."]}